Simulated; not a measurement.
{"reaction": "B(CH3)3 + HI → BI(CH3)2 + CH4", "what": "Protolysis in the gas: the I of HI takes the place of CH3 on B, and that leaves with its H.", "about": "One reaction of two uncharged molecules in the gas. The first is a precursor for atomic layer or chemical vapour deposition, a fragment of one or the product of its earlier exchanges, and the other a co-reactant, etchant, by-product or radical that it may meet. Such reactions run where doses overlap, and are only analogues of those on a surface. The reaction was listed by rule, so the same pair may react faster in another way, and its molecules may never have been made. Each is taken as a monomer, though some, such as BH3 and many of Al's, dimerise. Formulas show which atoms are joined, and no multiple bonds.", "method": {"program": "PySCF 2.15.1, in Gaussian basis sets with density fitting. Elements beyond Kr have scalar-relativistic core potentials, and lighter ones no relativity.", "search": "The learned potential OrbMol-v2 searched each molecule's shapes, conformers and spins. It sought the path from random guesses with the bonds half made, and by drawing the free molecules together, and followed each saddle down on both sides. Isomers of one complex are taken to interconvert freely.", "structures": "The lowest few forms of each molecule and the lowest path's saddles were relaxed in ωB97X-D3(BJ), in def2-TZVP with def2-SVP on C and H. So were that path's intermediates, and the reactants' complex and the deepest one where the potential binds them by over 34 kJ/mol, in one whole spin. That functional also gave the harmonic vibrations (by finite differences), the dipoles, the Mayer bond orders and the Hirshfeld charges, whose free atoms are spherical, spin-restricted Hartree–Fock ones.", "energies": "Single points on those structures in def2-TZVPD, with no counterpoise correction. ωB97M-V is the main method, and each molecule has the spin that is lowest in it. Open shells are unrestricted, and so is a singlet saddle, pair's complex or molecule with a partly filled d shell, where ωB97X-D3(BJ) finds that lower. Those states were tested for stability only in that functional, from which the others start. The d⁰ molecules of Cr, Ru and Os were tested too, unless a doubt says otherwise, but are taken as open shells only where all four functionals prefer that by 8 kJ/mol or more, since exact exchange favours it. Other singlet molecules are restricted and untested. r²SCAN has no exact exchange, and usually puts barriers too low. Spin–orbit coupling is left out, but for the levels of free O, OH and halogen atoms, which are from separate first-order PBE0 runs in our DFT code.", "CCSD(T)": "On restricted Hartree–Fock orbitals with a frozen core, in def2-TZVPP, plus MP2's change on going to def2-QZVPP. It isn't extrapolated to a complete basis. Transition metals' outer s and p shells, and the d shells of Ga to Br and In to I, are correlated in these valence bases with no counterpoise correction, which overbinds their saddles and complexes (by up to 26 kJ/mol, or 39%, in a few tests in MP2).", "thermal_terms": "Ideal gases at 1 bar, of rigid rotors with unscaled harmonic vibrations, each in one conformer. The entropy of modes under about 100 cm⁻¹ is damped by Grimme's formula. All the methods share these terms.", "rates": "Transition-state theory from the free reactants over each saddle, with Eckart's tunnelling. That is in series with their meeting, as hard spheres 5 Å across, and with the products' parting, by detailed balance with such a meeting (or for a single product, with its falling apart at kT/h). They're forward rates, in the limit of high pressure, with any complex in a steady state. An error of 10 kJ/mol changes one eightfold at 300 °C. The shared entropies' error can be tenfold too, and isn't in the spread."}, "known_errors": ["Against measurements on small molecules, ωB97M-V missed three of our five marks. Its reaction enthalpies are off by 7 kJ/mol on average (8%) in 27 cases with no transition metal, which passed, and by 20 (24%) in 14 with one, which missed. Its 16 rates of abstraction are off threefold on average, which passed. Its 12 other rates are off twentyfold, and their changes between like cases by 106%, which missed. The worst are its only two of transition metals: Ti(NMe2)4 with NH3 is ten million times too slow, for no known reason, and Fe(CO)4 with H2, which changes spin, 20,000 times too fast. Its 20 activation energies are off by 7 kJ/mol (42%), which missed. In that order CCSD(T), which lacks that Ti case, is off by 6%, 16%, elevenfold, eightfold and 21%. Four more cases have no calculated rate. Nearly all the rates are of silanes and germanes, and none is of Mo, W, Ru, Rh or Ir, nor of an exchange between centres, a silylation, an addition to an oxo or a transfer of O.", "In 47 random cases with a rate, most of them small, a separate search from other random starts gave one over ten times higher in 1 (2%), by 300,000 times, and over ten times lower in 2.", "DFT refines only the potential's lowest saddle for a stage, unless that fails. "], "molecules": {"B(CH3)3": {"spin": "singlet", "reacting_bonds": ["B–C 1.58 Å, order 1.19"], "charges_e": ["B +0.20"], "dipole_D": 0.02, "symmetry_number": 6}, "HI": {"spin": "singlet", "reacting_bonds": ["H–I 1.61 Å, order 0.99"], "dipole_D": 0.51, "symmetry_number": 1}, "BI(CH3)2": {"spin": "singlet", "reacting_bonds": ["B–I 2.15 Å, order 1.26"], "charges_e": ["B +0.16"], "dipole_D": 2.05, "symmetry_number": 2}, "CH4": {"spin": "singlet", "reacting_bonds": ["H–C 1.10 Å, order 1.00"], "dipole_D": 0.0, "symmetry_number": 12}}, "reaction_enthalpy_at_298_K_kJ_mol": {"ωB97M-V": -67.6, "PW6B95-D3(BJ)": -74.2, "PBE0-D3(BJ)": -72.9, "r²SCAN-D4": -74.0, "CCSD(T)": -75.1, "range": "7.5 kJ/mol, 10% of their mean size", "signs": "agree"}, "of_which_zero_point_kJ_mol": 9.8, "reaction_entropy_at_298_K_J_mol_K": 0.8, "ωB97M-V_reaction_free_energy_at_1_bar_kJ_mol": {"100 °C": -68.2, "200 °C": -68.7, "300 °C": -69.2, "400 °C": -69.6}, "paths": [{"whole_spin": "singlet", "tries": 128, "path": "The lowest found. A lower one may exist.", "stages": [{"saddle_between": "the reactants' complex and the products' complex, by descents on the potential, whose saddle is like this one", "imaginary_mode_cm-1": "896i", "enthalpy_over_the_free_reactants_at_298_K_kJ_mol": {"ωB97M-V": 71.7, "PW6B95-D3(BJ)": 61.3, "PBE0-D3(BJ)": 46.8, "r²SCAN-D4": 46.5, "CCSD(T)": 64.4, "range": "25.2 kJ/mol, 43% of their mean size", "signs": "agree"}, "of_which_zero_point_kJ_mol": 9.2, "entropy_at_298_K_J_mol_K": -157.4, "parting": ["B–C 1.72 Å, order 0.83", "H–I 1.86 Å, order 0.49"], "forming": ["B–I 2.60 Å, order 0.50", "H–C 1.45 Å, order 0.30"], "other_bonds_between_the_two": ["B–H 1.45 Å, order 0.21"], "charge_on_the_first_reactants_atoms_e": 0.02, "structure_Å": "C 0.00 0.00 0.00; H 0.78 -0.26 0.74; H -0.48 -0.94 -0.31; H -0.75 0.61 0.52; B 0.68 0.79 -1.18; C 1.29 2.24 -1.04; H 2.19 2.18 -0.39; H 0.59 2.93 -0.55; H 1.60 2.69 -2.00; C 1.65 -0.23 -2.18; H 2.12 0.21 -3.06; H 1.28 -1.24 -2.39; H 2.42 -0.31 -1.39; I -1.29 1.16 -2.84; H 0.36 0.35 -2.53"}]}], "rates": {"°C": [100, 200, 300, 400], "log10_rate_constant_cm3_per_molecule_and_s": {"ωB97M-V": [-24.3, -22.0, -20.4, -19.3], "PW6B95-D3(BJ)": [-22.9, -20.9, -19.5, -18.5], "PBE0-D3(BJ)": [-20.8, -19.3, -18.2, -17.4], "r²SCAN-D4": [-20.8, -19.2, -18.1, -17.3], "CCSD(T)": [-23.3, -21.2, -19.8, -18.7], "range": [3.5, 2.8, 2.3, 2.0]}, "ωB97M-V_log10_chance_per_collision": [-14.9, -12.6, -11.1, -10.0], "ωB97M-V_limited_at_300_°C_by": "a saddle", "ωB97M-V_tunnelling_factor_at_the_highest_saddle": [1.7, 1.4, 1.3, 1.2]}, "run_times": ["search over shapes, conformers and spins, with the learned potential OrbMol-v2, 4 runs (2 to 13 atoms): 7 to 24 s each on 4 vCPUs (AMD EPYC, Intel Xeon).", "ωB97X-D3(BJ) relaxations and vibrations, and single points in four functionals, in PySCF, 4 runs (2 to 13 atoms): 11 to 238 s each on 4 vCPUs (AMD EPYC, Intel Xeon).", "search for a reaction's path, with the learned potential OrbMol-v2, 2 runs (15 atoms): 242 to 384 s each on 16 vCPUs (AMD EPYC).", "ωB97X-D3(BJ) saddle search and vibrations, and single points in four functionals, in PySCF (15 atoms): 377 s on 8 vCPUs (AMD EPYC).", "CCSD(T) in a triple-zeta basis, and MP2 in that and a quadruple-zeta one, in PySCF (15 atoms): 1,558 s on 16 vCPUs (AMD EPYC).", "CCSD(T) in a triple-zeta basis, and MP2 in that and a quadruple-zeta one, in PySCF, 2 runs (10 to 13 atoms): 343 to 378 s each on 8 vCPUs (AMD EPYC).", "CCSD(T) in a triple-zeta basis, and MP2 in that and a quadruple-zeta one, in PySCF, 2 runs (2 to 5 atoms): 5 to 7 s each on 4 vCPUs (AMD EPYC)."]}